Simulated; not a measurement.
{"series": "added X (10.4 per nm², or 1 for each (1×1) cell of the unreconstructed face), on bare cubic TaN(100)", "what_changes": "the halogen X", "about": "These values are gathered from the members' own records, and the series may have further members that aren't given here. A pair of members is compared in the methods that have both. The methods disagree on it if two put it in opposite orders, each by more than any stated margin, and it's otherwise too close to tell if one is within that margin. Signs are counted likewise. A percentage is null where the mean size is within the margin. Agreement between methods doesn't show that they're right.", "quantities": [{"quantity": "the mean energy of 1/2 X₂(g) → X(surface), in eV", "methods_and_checks": ["r²SCAN+rVV10, on the lowest structures that a search on learned potentials and DFT's relaxations found. A mean or a change counts from the starting surface. RPBE and rev-vdW-DF2 are single points on the r²SCAN+rVV10 structures and lattice, and of those only rev-vdW-DF2 has dispersion. The cell keeps the untreated lattice, so a modified layer can be strained. Energies have no zero-point, thermal or spin–orbit terms, and none is a barrier. These values haven't been checked against measurements. "], "members": [{"member": "F", "note": "The added atoms lie on the surface, and break none of its back bonds. Its own record lists a doubt.", "r²SCAN+rVV10": -4.71, "RPBE": -4.1, "rev-vdW-DF2": -4.41}, {"member": "Cl", "note": "Back bonds broken in the cell: 4. Added atoms that lie beneath a neighbour: 0. Atoms other than H, N, O, S and halogens that lie over 1.2 Å from the starting places that they best match: 1 Ta (up to 3.0 Å; 1 lifted by over 1.5 Å, and at most 2.2). Its own record lists a doubt.", "r²SCAN+rVV10": -2.62, "RPBE": -1.9, "rev-vdW-DF2": -2.34}], "agreement": {"margin": 0.03, "all methods": {"on_each_member's_sign": {"agree": 2, "disagree": 0}, "on_each_pair's_order": {"agree": 1, "disagree": 0}}, "RPBE against r²SCAN+rVV10": {"on_each_member's_sign": {"agree": 2, "disagree": 0}, "on_each_pair's_order": {"agree": 1, "disagree": 0}, "mean_difference": 0.665, "mean_absolute_difference_as_percent_of_the_mean_size": 18.1, "mean_absolute_difference_in_changes_between_members_as_percent_of_their_mean_size": 5.3}, "rev-vdW-DF2 against r²SCAN+rVV10": {"on_each_member's_sign": {"agree": 2, "disagree": 0}, "on_each_pair's_order": {"agree": 1, "disagree": 0}, "mean_difference": 0.29, "mean_absolute_difference_as_percent_of_the_mean_size": 7.9, "mean_absolute_difference_in_changes_between_members_as_percent_of_their_mean_size": 1.0}}}, {"quantity": "the change of the work function, in eV", "methods_and_checks": [{"for": ["F"], "about": "r²SCAN+rVV10, on the lowest structures that a search on learned potentials and DFT's relaxations found. A mean or a change counts from the starting surface. RPBE and rev-vdW-DF2 are single points on the r²SCAN+rVV10 structures and lattice, and of those only rev-vdW-DF2 has dispersion. The cell keeps the untreated lattice, so a modified layer can be strained. Energies have no zero-point, thermal or spin–orbit terms, and none is a barrier. These values haven't been checked against measurements. "}, {"for": ["Cl"], "about": "r²SCAN+rVV10, on the lowest structures that a search on learned potentials and DFT's relaxations found. A mean or a change counts from the starting surface. RPBE and rev-vdW-DF2 are single points on the r²SCAN+rVV10 structures and lattice, and of those only rev-vdW-DF2 has dispersion. The cell keeps the untreated lattice, so a modified layer can be strained. Energies have no zero-point, thermal or spin–orbit terms, and none is a barrier. These values haven't been checked against measurements. A rebuilt layer's shift of levels depends on the structure that its search ended in, which all the methods share. In 76 such layers a second search moved it by a mean 22% (0.24 eV) in r²SCAN+rVV10, and by up to 2 eV, with a change of sign. It moved 78 plain overlayers' shifts by a mean 4%, and seven of those by 0.05 to 0.5 eV."}], "members": [{"member": "F", "note": "Its own record lists a doubt.", "r²SCAN+rVV10": 3.99, "RPBE": 3.84, "rev-vdW-DF2": 3.63}, {"member": "Cl", "note": "Its own record lists a doubt.", "r²SCAN+rVV10": 2.07, "RPBE": 2.02, "rev-vdW-DF2": 1.75}], "agreement": {"margin": 0.03, "all methods": {"on_each_member's_sign": {"agree": 2, "disagree": 0}, "on_each_pair's_order": {"agree": 1, "disagree": 0}}, "RPBE against r²SCAN+rVV10": {"on_each_member's_sign": {"agree": 2, "disagree": 0}, "on_each_pair's_order": {"agree": 1, "disagree": 0}, "mean_difference": -0.1, "mean_absolute_difference_as_percent_of_the_mean_size": 3.3, "mean_absolute_difference_in_changes_between_members_as_percent_of_their_mean_size": 5.2}, "rev-vdW-DF2 against r²SCAN+rVV10": {"on_each_member's_sign": {"agree": 2, "disagree": 0}, "on_each_pair's_order": {"agree": 1, "disagree": 0}, "mean_difference": -0.34, "mean_absolute_difference_as_percent_of_the_mean_size": 11.2, "mean_absolute_difference_in_changes_between_members_as_percent_of_their_mean_size": 2.1}}}, {"quantity": "the energy to take off TaX(g), in eV", "methods_and_checks": ["r²SCAN+rVV10. Each value is one local removal from the lowest structure that a search found, with ligands from within 5 Å. What stays behind was only relaxed, so a value is an upper bound, and can jump by several eV between members with the atom that was within reach and how well its hole heals. All the methods share those structures, so their agreement doesn't make such a jump a trend in etching. None has been checked against a measurement. RPBE and rev-vdW-DF2 are single points on the r²SCAN+rVV10 structures and lattice, and of those only rev-vdW-DF2 has dispersion. The cell keeps the untreated lattice, so a modified layer can be strained. Energies have no zero-point, thermal or spin–orbit terms, and none is a barrier."], "members": [{"member": "F", "note": "Bonds cut: 5 Ta–N. It had 1 of its 1 ligand already. Its own record lists a doubt.", "r²SCAN+rVV10": 7.9, "RPBE": 6.11, "rev-vdW-DF2": 7.75}, {"member": "Cl", "note": "Bonds cut: 5 Ta–N. It had 1 of its 1 ligand already. Its own record lists a doubt.", "r²SCAN+rVV10": 7.45, "RPBE": 5.39, "rev-vdW-DF2": 7.59}], "agreement": {"margin": 0.03, "all methods": {"on_each_member's_sign": {"agree": 2, "disagree": 0}, "on_each_pair's_order": {"agree": 1, "disagree": 0}}, "RPBE against r²SCAN+rVV10": {"on_each_member's_sign": {"agree": 2, "disagree": 0}, "on_each_pair's_order": {"agree": 1, "disagree": 0}, "mean_difference": -1.93, "mean_absolute_difference_as_percent_of_the_mean_size": 25.1, "mean_absolute_difference_in_changes_between_members_as_percent_of_their_mean_size": 60.0}, "rev-vdW-DF2 against r²SCAN+rVV10": {"on_each_member's_sign": {"agree": 2, "disagree": 0}, "on_each_pair's_order": {"agree": 1, "disagree": 0}, "mean_difference": -0.005, "mean_absolute_difference_as_percent_of_the_mean_size": 1.9, "mean_absolute_difference_in_changes_between_members_as_percent_of_their_mean_size": 64.4}}}, {"quantity": "the energy to take off TaX₅(g), in eV", "methods_and_checks": ["r²SCAN+rVV10. Each value is one local removal from the lowest structure that a search found, with ligands from within 5 Å. What stays behind was only relaxed, so a value is an upper bound, and can jump by several eV between members with the atom that was within reach and how well its hole heals. All the methods share those structures, so their agreement doesn't make such a jump a trend in etching. None has been checked against a measurement. RPBE and rev-vdW-DF2 are single points on the r²SCAN+rVV10 structures and lattice, and of those only rev-vdW-DF2 has dispersion. The cell keeps the untreated lattice, so a modified layer can be strained. Energies have no zero-point, thermal or spin–orbit terms, and none is a barrier."], "members": [{"member": "F", "note": "Bonds cut: 5 Ta–N and 4 Ta–F. It had 1 of its 5 ligands, and took 4 from other atoms. Its own record lists a doubt.", "r²SCAN+rVV10": 3.76, "RPBE": 1.36, "rev-vdW-DF2": 3.39}, {"member": "Cl", "note": "Bonds cut: 1 Ta–N and 4 Ta–Cl. It had 4 of its 5 ligands, and took 1 from other atoms. With the rest in its lowest known form it would be 3.45 eV in r²SCAN+rVV10, by a run with a doubt. Its own record lists a doubt.", "r²SCAN+rVV10": 3.68, "RPBE": 0.29, "rev-vdW-DF2": 3.29}], "agreement": {"margin": 0.03, "all methods": {"on_each_member's_sign": {"agree": 2, "disagree": 0}, "on_each_pair's_order": {"agree": 1, "disagree": 0}}, "RPBE against r²SCAN+rVV10": {"on_each_member's_sign": {"agree": 2, "disagree": 0}, "on_each_pair's_order": {"agree": 1, "disagree": 0}, "mean_difference": -2.89, "mean_absolute_difference_as_percent_of_the_mean_size": 77.8, "mean_absolute_difference_in_changes_between_members_as_percent_of_their_mean_size": 1237.5}, "rev-vdW-DF2 against r²SCAN+rVV10": {"on_each_member's_sign": {"agree": 2, "disagree": 0}, "on_each_pair's_order": {"agree": 1, "disagree": 0}, "mean_difference": -0.38, "mean_absolute_difference_as_percent_of_the_mean_size": 10.2, "mean_absolute_difference_in_changes_between_members_as_percent_of_their_mean_size": 25.0}}}]}